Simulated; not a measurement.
{"material": "I4₁/a BaWO₄(001) on Ibam SiSe₂(110)", "family": "junctions of semiconductors and insulators", "design": {"substrate": "SiSe2", "film": "BaWO4", "fit": 1}, "method": "One abrupt interface between two stoichiometric slabs in vacuum, at 0 K, with the film strained to the substrate. Indices are on the axes of each space group's standard setting. Each crystal was relaxed beforehand in r²SCAN+rVV10 in VASP. The learned potential PET-MAD ranked its faces and endings, and with D3 chose the arrangement, and but for magnetic metals and some other magnets set the film's thinning and inner displacements and each slab's far face, which DFT holds as they are. r²SCAN+rVV10 in our DFT code (PAW, 480 eV, dipole correction) relaxed up to 6 Å on each side of the interface, and the same atoms of each slab alone, for up to three pairs of endings. The values are those of the pair with the highest work of separation less the cost of its two cuts, which is the potential's less what the bare slabs gain in DFT. Band edges are those of the unstrained bulk crystals in HSE06, plus any spin–orbit shift from r²SCAN in VASP, lined up by the atoms' potentials in each slab's middle, and followed to the interface along any field there.", "check_against_measurements": {"summary": "The valence offsets were compared with published measurements on 103 pairs, whatever face was measured, and the conduction offsets on 40, many of them derived from measured gaps. They were 0.91 and 0.93 eV off (root mean square). Half of the valence offsets were within 0.38 eV, but 19 missed by over 1 eV, and the worst by 3.9 eV. Sorted afterwards, those with a face that is said to be made neutral by a partly filled plane, or with a warning of a field, did no better than predicting no change, and those with a gap of over 6 eV were about 1.2 eV off. The work and the dipole are unchecked. About a fifth of the library was added after this comparison: most of its magnets, ordered alloys and semimetals, every crystal of over 24 atoms, and those with Pr, Nd or a noble gas.", "properties": {"valence offset": {"bar": "missed, with a mean error in a change of 0.92 eV, against a bar of 0.35 and 1.76 for predicting no change", "least_change_taken_as_resolved": "0.95 eV"}, "conduction offset": {"bar": "missed, with a mean error in a change of 0.70 eV, against a bar of 0.35 and 1.42 for predicting no change", "least_change_taken_as_resolved": "0.95 eV"}}}, "known_limit": "Our DFT code often warns that a k-mesh, which is shifted off Γ, lacks the crystal's symmetry. For 107 bulk crystals with that warning, the HSE06 gaps were within 0.1 eV of VASP's. Its effect on the slabs is untested.", "warnings": ["Nothing tests how far the two crystals would react in time, or whether this interface could be grown. Other faces, endings or oxygen contents can give very different values."], "caution": "Some of these results are doubtful; see the notes after them.", "substrate": {"formula": "SiSe2", "space_group": "Ibam", "lattice_lengths_A": [6.008, 9.642, 5.851], "face": "(110)", "cells_in_the_ending": 1, "outer_planes_before_relaxing": "Se, Se at 1.3 Å, Si₂ at 1.7 Å, Se at 2.2 Å", "on_the_relaxed_bare_face": "each element's outermost atom lies at a depth of 0.0 Å for Se and 1.7 Å for Si", "hse06_gap_eV": 2.66, "r2scan_rvv10_gap_without_spin_orbit_coupling_eV": 2.04, "spin_orbit_coupling_included": true, "bare_ionisation_energy_eV": 6.19, "bare_electron_affinity_eV": 3.53}, "film": {"formula": "BaWO4", "space_group": "I4_1/a", "lattice_lengths_A": [5.609, 5.609, 12.56], "face": "(001)", "cells_in_the_ending": 1, "outer_planes_before_relaxing": "O₂, BaW at 1.0 Å, O₂ at 2.0 Å", "on_the_relaxed_bare_face": "each element's outermost atom lies at a depth of 0.0 Å for O, 0.9 Å for Ba and 1.0 Å for W", "note": "The lattice lengths are the unstrained crystal's, and the bare levels the strained film's.", "hse06_gap_eV": 6.22, "r2scan_rvv10_gap_without_spin_orbit_coupling_eV": 5.19, "spin_orbit_coupling_included": true, "bare_ionisation_energy_eV": 8.01, "bare_electron_affinity_eV": 1.79}, "fit": "2 cells of BaWO₄(001) on 2 of SiSe₂(110), with [100] along [001], in 66.5 Å² and 120 atoms; the film is strained by +4.3% and +1.3% in the plane and −2.9% along its normal", "values": {"valence_offset_eV": -1.39, "conduction_offset_eV": 2.17, "work_of_separation_J_per_m2": 0.27, "shortest_distance_across_A": 3.24, "interface_dipole_eV": 0.43, "alignment": "straddling (type I), with the lower conduction edge in SiSe₂ and the higher valence edge in SiSe₂"}, "standard_errors": {}, "definitions": {"valence_offset_eV": "The film's valence edge less the substrate's.", "conduction_offset_eV": "The film's conduction edge less the substrate's.", "work_of_separation_J_per_m2": "The energy to part the interface into two relaxed slabs, with the film still strained.", "shortest_distance_across_A": "The shortest distance between an atom of the substrate and one of the film.", "interface_dipole_eV": "How far joining raises the film's levels against the substrate's, from where a common vacuum level puts them."}, "search": ["the learned potential PET-MAD, with D3's dispersion, relaxed 32 placings, and has a work of separation of 0.29 J/m² for this one", "SiSe₂ ends, before relaxing and in one cell of its face, in Se, Se at 1.3 Å, Si₂ at 1.7 Å, Se at 2.2 Å", "BaWO₄ ends, before relaxing and in one cell of its face, in O₂, BaW at 1.0 Å, O₂ at 2.0 Å"], "other_endings": [], "bonding": "shortest distance across 3.24 Å (O–Se, the film's atom first); contacts within 1.17 times their covalent radii and 0.7 Å of both atoms' shortest: Ba–Se 6.0 per nm² at 3.53–3.76 Å", "structure": {"cell_A": [[5.851, 0.0, 0.0], [0.0, 11.36, 0.0], [0.0, 0.0, 51.2]], "symbols": "Se Se Si Si Se Se Se Se Si Si Se Se Se Se Si Si Se Se Se Se Si Si Se Se Se Se Si Si Se Se Se Se Si Si Se Se Se Se Si Si Se Se Se Se Si Si Se Se O O Ba W O O O O Ba W O O O O Ba W O O O O Ba W O O O O Ba W O O O O Ba W O O O O Ba W O O O O Ba W O O O O Ba W O O O O Ba W O O O O Ba W O O O O Ba W O O", "substrate_atoms": 48, "positions_from_the_learned_potential_A": [[5.83, 3.57, 6.65], [2.91, 5.56, 7.98], [4.37, 3.85, 8.37], [1.44, 3.85, 8.37], [2.9, 2.14, 8.72], [5.83, 4.13, 10.1], [0.0, 0.34, 11.77], [2.93, 2.37, 13.03], [4.39, 0.67, 13.49], [1.46, 0.67, 13.49], [0.0, 4.66, 13.94], [0.0, 1.01, 15.21], [2.93, 2.84, 16.86], [0.0, 4.87, 18.13], [1.46, 3.18, 18.59], [4.39, 3.18, 18.59], [0.0, 1.48, 19.04], [2.93, 3.51, 20.31], [4.84, 5.11, 22.79], [1.05, 1.89, 22.82], [2.53, 0.69, 24.05], [5.46, 0.68, 24.1], [1.9, 5.01, 25.26], [3.98, 1.95, 25.29], [2.91, 9.25, 6.65], [5.83, 11.24, 7.98], [1.44, 9.53, 8.37], [4.37, 9.53, 8.37], [5.83, 7.82, 8.72], [2.91, 9.81, 10.1], [2.93, 6.02, 11.77], [0.0, 8.05, 13.03], [1.46, 6.35, 13.49], [4.39, 6.35, 13.49], [2.93, 10.34, 13.94], [2.93, 6.69, 15.21], [0.0, 8.52, 16.86], [2.93, 10.55, 18.13], [4.39, 8.86, 18.59], [1.46, 8.86, 18.59], [2.93, 7.16, 19.04], [0.0, 9.19, 20.31], [4.0, 10.82, 22.83], [1.88, 7.54, 22.85], [3.35, 6.29, 24.04], [0.43, 6.3, 24.09], [1.09, 10.77, 25.29], [4.79, 7.54, 25.3], [4.14, 2.64, 44.55], [1.73, 4.31, 44.55], [0.02, 6.32, 43.62], [2.94, 3.48, 43.57], [2.09, 2.19, 42.63], [3.79, 4.78, 42.64], [0.76, 4.78, 41.54], [5.13, 2.19, 41.54], [2.95, 6.32, 40.59], [0.02, 3.48, 40.55], [4.56, 4.2, 39.57], [1.33, 2.75, 39.57], [1.33, 5.59, 38.54], [4.56, 1.36, 38.53], [2.94, 3.48, 37.53], [0.02, 6.32, 37.55], [5.12, 5.06, 36.53], [0.77, 1.89, 36.53], [3.7, 1.89, 35.48], [2.19, 5.06, 35.48], [0.02, 3.48, 34.48], [2.94, 6.32, 34.46], [1.63, 1.36, 33.47], [4.25, 5.59, 33.47], [4.25, 2.75, 32.44], [1.63, 4.2, 32.44], [0.03, 6.3, 31.43], [2.95, 3.48, 31.45], [2.21, 2.18, 30.46], [3.67, 4.78, 30.47], [0.87, 4.76, 29.32], [5.02, 2.2, 29.34], [2.97, 6.37, 28.35], [0.01, 3.48, 28.38], [4.67, 4.33, 27.38], [1.2, 2.63, 27.38], [4.14, 8.32, 44.55], [1.73, 9.99, 44.55], [0.02, 0.64, 43.62], [2.94, 9.16, 43.57], [2.09, 7.87, 42.63], [3.79, 10.46, 42.64], [0.76, 10.46, 41.54], [5.13, 7.87, 41.54], [2.95, 0.64, 40.59], [0.02, 9.16, 40.55], [4.56, 9.88, 39.57], [1.33, 8.43, 39.57], [1.33, 11.27, 38.54], [4.56, 7.04, 38.53], [2.94, 9.16, 37.53], [0.02, 0.64, 37.55], [5.12, 10.74, 36.53], [0.77, 7.57, 36.53], [3.7, 7.57, 35.48], [2.19, 10.74, 35.48], [0.02, 9.16, 34.48], [2.94, 0.64, 34.46], [1.63, 7.04, 33.47], [4.25, 11.27, 33.47], [4.25, 8.43, 32.44], [1.63, 9.88, 32.44], [0.01, 0.65, 31.43], [2.95, 9.16, 31.46], [2.2, 7.87, 30.46], [3.69, 10.45, 30.47], [0.85, 10.46, 29.41], [5.03, 7.87, 29.42], [2.91, 0.58, 28.36], [0.01, 9.16, 28.48], [4.63, 9.95, 27.48], [1.23, 8.36, 27.47]], "relaxed_positions_A": [[5.83, 3.57, 6.65], [2.91, 5.56, 7.98], [4.37, 3.85, 8.37], [1.44, 3.85, 8.37], [2.9, 2.14, 8.72], [5.83, 4.13, 10.1], [0.0, 0.34, 11.77], [2.93, 2.37, 13.03], [4.39, 0.67, 13.49], [1.46, 0.67, 13.49], [0.0, 4.66, 13.94], [0.0, 1.01, 15.21], [2.93, 2.84, 16.86], [0.0, 4.87, 18.13], [1.46, 3.18, 18.59], [4.39, 3.18, 18.59], [0.0, 1.48, 19.04], [2.93, 3.51, 20.31], [4.83, 5.12, 22.78], [1.06, 1.88, 22.82], [2.54, 0.69, 24.07], [5.47, 0.67, 24.11], [1.89, 4.99, 25.26], [4.0, 1.97, 25.29], [2.91, 9.25, 6.65], [5.83, 11.24, 7.98], [1.44, 9.53, 8.37], [4.37, 9.53, 8.37], [5.83, 7.82, 8.72], [2.91, 9.81, 10.1], [2.93, 6.02, 11.77], [0.0, 8.05, 13.03], [1.46, 6.35, 13.49], [4.39, 6.35, 13.49], [2.93, 10.34, 13.94], [2.93, 6.69, 15.21], [0.0, 8.52, 16.86], [2.93, 10.55, 18.13], [4.39, 8.86, 18.59], [1.46, 8.86, 18.59], [2.93, 7.16, 19.04], [0.0, 9.19, 20.31], [4.01, 10.82, 22.84], [1.87, 7.54, 22.86], [3.34, 6.29, 24.05], [0.41, 6.3, 24.11], [1.1, 10.77, 25.31], [4.77, 7.54, 25.32], [4.14, 2.64, 44.53], [1.73, 4.31, 44.53], [0.01, 6.33, 43.6], [2.94, 3.48, 43.54], [2.08, 2.19, 42.6], [3.79, 4.78, 42.62], [0.75, 4.78, 41.51], [5.12, 2.19, 41.52], [2.94, 6.32, 40.56], [0.02, 3.48, 40.53], [4.56, 4.2, 39.55], [1.33, 2.76, 39.55], [1.33, 5.6, 38.51], [4.56, 1.36, 38.51], [2.94, 3.48, 37.5], [0.02, 6.32, 37.53], [5.11, 5.06, 36.51], [0.77, 1.89, 36.51], [3.69, 1.89, 35.45], [2.19, 5.06, 35.45], [0.02, 3.48, 34.46], [2.94, 6.32, 34.43], [1.63, 1.36, 33.45], [4.25, 5.6, 33.45], [4.25, 2.76, 32.41], [1.63, 4.2, 32.41], [0.02, 6.31, 31.41], [2.94, 3.48, 31.43], [2.2, 2.19, 30.44], [3.68, 4.77, 30.44], [0.87, 4.75, 29.37], [5.01, 2.2, 29.37], [2.96, 6.33, 28.37], [0.02, 3.48, 28.42], [4.68, 4.32, 27.41], [1.2, 2.64, 27.41], [4.14, 8.32, 44.53], [1.73, 9.99, 44.53], [0.01, 0.65, 43.6], [2.94, 9.16, 43.54], [2.08, 7.87, 42.6], [3.79, 10.46, 42.62], [0.75, 10.46, 41.51], [5.12, 7.87, 41.52], [2.94, 0.64, 40.56], [0.02, 9.16, 40.53], [4.56, 9.88, 39.55], [1.33, 8.44, 39.55], [1.33, 11.28, 38.51], [4.56, 7.04, 38.51], [2.94, 9.16, 37.5], [0.02, 0.64, 37.53], [5.11, 10.74, 36.51], [0.77, 7.57, 36.51], [3.69, 7.57, 35.45], [2.19, 10.74, 35.45], [0.02, 9.16, 34.46], [2.94, 0.64, 34.43], [1.63, 7.04, 33.45], [4.25, 11.28, 33.45], [4.25, 8.44, 32.41], [1.63, 9.88, 32.41], [0.01, 0.65, 31.41], [2.94, 9.16, 31.43], [2.19, 7.87, 30.44], [3.69, 10.44, 30.44], [0.85, 10.45, 29.4], [5.03, 7.87, 29.4], [2.92, 0.62, 28.37], [0.01, 9.16, 28.46], [4.65, 9.97, 27.46], [1.22, 8.34, 27.45]], "largest_force_eV_per_A": 0.022}, "notes_on_the_results": {"warnings": ["In the slab of BaWO₄, the elements' potentials have shifted from the bulk's by amounts that differ by 0.29 eV, and their mean places its edges.", "The joined cell has rearranged, moving an atom of Se in SiSe₂ by 2.0 Å, and another search could end elsewhere."]}, "run_times": ["structure search with the learned potential PET-MAD and D3 (120 atoms): 275 s on 16 vCPUs (AMD EPYC).", "r²SCAN+rVV10 potentials and edges of a bulk crystal in our DFT code, 2 runs (6 to 12 atoms): 6 s each on 16 vCPUs (AMD EPYC).", "HSE06 band edges of a bulk crystal in our DFT code, 2 runs (6 to 12 atoms): 11 to 25 s each on 16 vCPUs (AMD EPYC, Intel Xeon).", "r²SCAN+rVV10 relaxation of a slab in our DFT code, 3 runs (48 to 120 atoms): 78 to 354 s each on 16 vCPUs (Intel Xeon).", "r²SCAN+rVV10 single point of a slab in our DFT code, 3 runs (48 to 120 atoms): 36 to 227 s each on 16 vCPUs (Intel Xeon)."]}